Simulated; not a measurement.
{"formula": "CaPdPtGe2", "space_group": "P4/nmm", "property": "Bader charges", "method": {"name": "r²SCAN, with Bader's analysis of the density", "program": "our DFT code", "known_error": "In our tests on over 100 crystals, our DFT code's and VASP's mean charges of an element differed by 0.01 e in the median, and by about 0.3 e at most, in perchlorates, where our DFT code's match a calculation with all the electrons."}, "notes": ["Sites are numbered by element in the order of the structure's list, and are given only where an element's atoms differ by 0.05 e or more.", "A Bader charge is not an oxidation state: in a salt it's usually smaller, and in an alloy it also counts how the atoms share the space.", "Our own script averages the atoms' charges, and gives any maximum of the density on a bond between two like atoms of a non-metal or metalloid to those atoms.", "Electrons between the atoms, as in an electride, count as an atom's unless the density has a maximum there.", "The values leave out spin–orbit coupling."], "values": {"mean_charges_e": {"Ca": 1.45, "Pd": -0.59, "Pt": -1.3, "Ge": 0.22}, "charges_of_unlike_sites_e": {"Ge1": 0.36, "Ge2": 0.08}, "mean_basin_volumes_Å3": {"Ca": 13.8, "Pd": 20.8, "Pt": 25.3, "Ge": 17.1}}, "structure": {"origin_choice": 2, "cell": {"a": 4.323, "c": 10.055}, "sites": [["Ca", "2c", 0.25, 0.25, 0.2529], ["Pd", "2a", 0.75, 0.25, 0], ["Pt", "2c", 0.25, 0.25, 0.6267], ["Ge", "2b", 0.75, 0.25, 0.5], ["Ge", "2c", 0.25, 0.25, 0.8718]], "relaxed_in": "r²SCAN", "starting_structure": "a guess, made by putting other elements into another crystal's structure, and relaxing or resizing it with learned potentials"}, "ground_state": {"method": "r²SCAN", "program": "our DFT code", "energy_above_hull_meV_per_atom": 0, "magnetic_order": "none"}, "run_times": {"this_property": ["Our DFT code, r²SCAN single point with Bader charges (10 atoms, 486 k-points): 27 s on 4 vCPUs (AMD EPYC)."]}}